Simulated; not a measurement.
{"series": "Selective deposition: MoO₂Cl₂ [dichlorodioxomolybdenum] on a layer of Et₂S [diethyl sulfide] on each surface", "what_changes": "the surface", "about": "These values are gathered from the members' own records, and the series may have further members that aren't given here. A pair of members is compared in the methods that have both. The methods disagree on it if two put it in opposite orders, each by more than any stated margin, and it's otherwise too close to tell if one is within that margin. Signs are counted likewise. A percentage is null where the mean size is within the margin. Agreement between methods doesn't show that they're right.", "quantities": [{"quantity": "the whole precursor's adsorption energy on the full layer, in eV", "methods_and_checks": ["Plane-wave PAW DFT on slabs in the DFT code. Learned potentials proposed the structures, r²SCAN+rVV10 converged them, and any other method is a single point on those. Energies have no zero-point terms. Each member has the fastest of its searched reactions, by transition-state theory at 250 °C and 10 Pa, so the sort can change along the series. A product can fall back until its by-product leaves, or until a further step uses it up, which is assumed to take a second. An H atom that splits off an arriving molecule on a metal is assumed not to return. The layer is one packing in a small periodic cell, on an ideal slab, and a missing molecule repeats in every cell. A real layer has a range of gaps, and boundaries and dirt, and can spread aside to make room. A co-reactant can also change it, as by hydrolysing a silane's remaining ligands. So these numbers don't say whether a real film grows. No barrier in a layer has been checked against a measurement. Forty cases on layers were searched again, from another seed and with twice the effort. In r²SCAN+rVV10, 76 bound states moved by 0.06 eV on average (5% of the binding), and three were lower by 0.2 to 0.9 eV. 126 reactions' tops moved by 0.15 eV (13% of their mean distance from the gas's level): 12 were lower by 0.2 to 1.3 eV, and 14 higher by 0.2 to 1.0. So the fastest rate at 250 °C moved over a hundredfold on 17 of 75 faces. Both searches share their potentials and their rules for sites, and can miss the same path. These are calculated steps on ideal slabs, and no forecast of whether or where a film grows, even where the methods agree. A rule that we built on such steps called 22 of 50 published cases of selective deposition rightly (44%), where always saying “no selectivity” gets 25."], "members": [{"member": "bare Mo(110)", "r²SCAN+rVV10": -4.04, "rev-vdW-DF2": -3.47, "optB88-vdW": -3.49}, {"member": "bare TiN(100)", "r²SCAN+rVV10": -3.03, "rev-vdW-DF2": -2.49, "optB88-vdW": -2.77}], "agreement": {"margin": 0.1, "all methods": {"on_each_member's_sign": {"agree": 2, "disagree": 0}, "on_each_pair's_order": {"agree": 1, "disagree": 0}}, "rev-vdW-DF2 against r²SCAN+rVV10": {"on_each_member's_sign": {"agree": 2, "disagree": 0}, "on_each_pair's_order": {"agree": 1, "disagree": 0}, "mean_difference": 0.555, "mean_absolute_difference_as_percent_of_the_mean_size": 15.7, "mean_absolute_difference_in_changes_between_members_as_percent_of_their_mean_size": 3.0}, "optB88-vdW against r²SCAN+rVV10": {"on_each_member's_sign": {"agree": 2, "disagree": 0}, "on_each_pair's_order": {"agree": 1, "disagree": 0}, "mean_difference": 0.405, "mean_absolute_difference_as_percent_of_the_mean_size": 11.5, "mean_absolute_difference_in_changes_between_members_as_percent_of_their_mean_size": 28.7}}}, {"quantity": "the whole precursor's adsorption energy on the layer with one molecule missing, in eV", "methods_and_checks": ["Plane-wave PAW DFT on slabs in the DFT code. Learned potentials proposed the structures, r²SCAN+rVV10 converged them, and any other method is a single point on those. Energies have no zero-point terms. Each member has the fastest of its searched reactions, by transition-state theory at 250 °C and 10 Pa, so the sort can change along the series. A product can fall back until its by-product leaves, or until a further step uses it up, which is assumed to take a second. An H atom that splits off an arriving molecule on a metal is assumed not to return. The layer is one packing in a small periodic cell, on an ideal slab, and a missing molecule repeats in every cell. A real layer has a range of gaps, and boundaries and dirt, and can spread aside to make room. A co-reactant can also change it, as by hydrolysing a silane's remaining ligands. So these numbers don't say whether a real film grows. No barrier in a layer has been checked against a measurement. Forty cases on layers were searched again, from another seed and with twice the effort. In r²SCAN+rVV10, 76 bound states moved by 0.06 eV on average (5% of the binding), and three were lower by 0.2 to 0.9 eV. 126 reactions' tops moved by 0.15 eV (13% of their mean distance from the gas's level): 12 were lower by 0.2 to 1.3 eV, and 14 higher by 0.2 to 1.0. So the fastest rate at 250 °C moved over a hundredfold on 17 of 75 faces. Both searches share their potentials and their rules for sites, and can miss the same path. These are calculated steps on ideal slabs, and no forecast of whether or where a film grows, even where the methods agree. A rule that we built on such steps called 22 of 50 published cases of selective deposition rightly (44%), where always saying “no selectivity” gets 25."], "members": [{"member": "bare Mo(110)", "r²SCAN+rVV10": -4.45, "rev-vdW-DF2": -4.07, "optB88-vdW": -4.13}, {"member": "bare TiN(100)", "r²SCAN+rVV10": -4.53, "rev-vdW-DF2": -3.87, "optB88-vdW": -4.03}], "agreement": {"margin": 0.1, "all methods": {"on_each_member's_sign": {"agree": 2, "disagree": 0}, "on_each_pair's_order": {"agree": 0, "disagree": 0, "too_close_to_tell": 1}}, "rev-vdW-DF2 against r²SCAN+rVV10": {"on_each_member's_sign": {"agree": 2, "disagree": 0}, "on_each_pair's_order": {"agree": 0, "disagree": 0, "too_close_to_tell": 1}, "mean_difference": 0.52, "mean_absolute_difference_as_percent_of_the_mean_size": 11.6, "mean_absolute_difference_in_changes_between_members_as_percent_of_their_mean_size": null}, "optB88-vdW against r²SCAN+rVV10": {"on_each_member's_sign": {"agree": 2, "disagree": 0}, "on_each_pair's_order": {"agree": 0, "disagree": 0, "too_close_to_tell": 1}, "mean_difference": 0.41, "mean_absolute_difference_as_percent_of_the_mean_size": 9.1, "mean_absolute_difference_in_changes_between_members_as_percent_of_their_mean_size": null}}}]}